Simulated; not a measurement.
{"series": "Single impacts of Xe at 25 eV on Si₀.₅Ge₀.₅(100)-(2×1), with one Cl on each dimer atom, along the normal", "what_changes": "the aim", "about": "These values are gathered from the members' own records, and the series may have further members that aren't given here. A pair of members is compared in the methods that have both. The methods disagree on it if two put it in opposite orders, each by more than any stated margin, and it's otherwise too close to tell if one is within that margin. Signs are counted likewise. A percentage is null where the mean size is within the margin. Agreement between methods doesn't show that they're right.", "quantities": [{"quantity": "the share of its energy that the projectile takes away, in %", "methods_and_checks": ["Each value is from one trajectory of a neutral atom into a slab at rest, by Born–Oppenheimer dynamics in VASP in the functional that is named. It hasn't been checked against measurements. The periodic cells are small, which can change what leaves and the damage. Such cells were tested against much larger ones with Ar, on a learned potential. Where either cell lost an atom off its top, both lost as many in about 70%. The counts of broken bonds differed by 28% of their mean. Bonds are judged by distance."], "members": [{"member": "a point 0.1 Å from the highest Si atom", "note": "In r²SCAN: The Xe is reflected, and keeps 1.86 eV (7.4% of its energy). Nothing else leaves within 691 fs. Once relaxed, atoms of the slab that have moved by over 1 Å: 1 Ge, 1 Si and 3 Cl (the deepest began 4.0 Å beneath the host's top). The furthest move is 7.05 Å. Bonds between its remaining atoms that are broken: 3 Ge–Si, 1 Si–Cl, 1 Si–Si and 1 Ge–Cl. New ones: 3 Si–Cl, 1 Ge–Si, 1 Ge–Cl and 1 Si–Si (2.05 to 2.55 Å). Its own record lists a doubt.", "r²SCAN": 7.4}, {"member": "point 1 of an evenly scattered sequence", "note": "In r²SCAN: The Xe is reflected, and keeps 1.99 eV (7.9% of its energy). Nothing else leaves within 715 fs. Once relaxed, atoms of the slab that have moved by over 1 Å: 1 Ge and 2 Cl (the deepest began level with the host's top). The furthest move is 5.56 Å. Bonds between its remaining atoms that are broken: 2 Ge–Ge, 1 Ge–Si and 1 Ge–Cl. New ones: 5 Ge–Ge, 2 Ge–Si and 1 Si–Cl (2.05 to 2.87 Å). Its own record lists a doubt.", "r²SCAN": 7.9}]}, {"quantity": "the projectile's greatest depth beneath the host's highest atom, in Å", "methods_and_checks": ["Each value is from one trajectory of a neutral atom into a slab at rest, by Born–Oppenheimer dynamics in VASP in the functional that is named. It hasn't been checked against measurements."], "members": [{"member": "a point 0.1 Å from the highest Si atom", "note": "Its own record lists a doubt.", "r²SCAN": -0.18}, {"member": "point 1 of an evenly scattered sequence", "note": "Its own record lists a doubt.", "r²SCAN": -1.03}]}, {"quantity": "the greatest kinetic energy of any of the slab's atoms, in eV", "methods_and_checks": ["Each value is from one trajectory of a neutral atom into a slab at rest, by Born–Oppenheimer dynamics in VASP in the functional that is named. It hasn't been checked against measurements."], "members": [{"member": "a point 0.1 Å from the highest Si atom", "note": "Its own record lists a doubt.", "r²SCAN": 11.88}, {"member": "point 1 of an evenly scattered sequence", "note": "Its own record lists a doubt.", "r²SCAN": 12.34}]}, {"quantity": "the potential energy at the step with the greatest force on the projectile, in eV", "methods_and_checks": ["Single points in VASP on structures from one r²SCAN trajectory for each member, counted from the slab at rest and the projectile far away. All the methods share those structures, and what an impact leaves is partly chance, so their agreement doesn't make a jump between members a trend. No such energy has been checked against a measurement."], "members": [{"member": "a point 0.1 Å from the highest Si atom", "note": "Its own record lists a doubt.", "r²SCAN": 6.74, "r²SCAN+rVV10": 6.57, "PBEsol": 6.17, "RPBE": 6.97}, {"member": "point 1 of an evenly scattered sequence", "note": "Its own record lists a doubt.", "r²SCAN": 9.03, "r²SCAN+rVV10": 8.86, "PBEsol": 8.34, "RPBE": 9.29}], "agreement": {"margin": 0.2, "all methods": {"on_each_member's_sign": {"agree": 2, "disagree": 0}, "on_each_pair's_order": {"agree": 1, "disagree": 0}}, "r²SCAN+rVV10 against r²SCAN": {"on_each_member's_sign": {"agree": 2, "disagree": 0}, "on_each_pair's_order": {"agree": 1, "disagree": 0}, "mean_difference": -0.17, "mean_absolute_difference_as_percent_of_the_mean_size": 2.2, "mean_absolute_difference_in_changes_between_members_as_percent_of_their_mean_size": 0.0}, "PBEsol against r²SCAN": {"on_each_member's_sign": {"agree": 2, "disagree": 0}, "on_each_pair's_order": {"agree": 1, "disagree": 0}, "mean_difference": -0.63, "mean_absolute_difference_as_percent_of_the_mean_size": 8.0, "mean_absolute_difference_in_changes_between_members_as_percent_of_their_mean_size": 5.2}, "RPBE against r²SCAN": {"on_each_member's_sign": {"agree": 2, "disagree": 0}, "on_each_pair's_order": {"agree": 1, "disagree": 0}, "mean_difference": 0.245, "mean_absolute_difference_as_percent_of_the_mean_size": 3.1, "mean_absolute_difference_in_changes_between_members_as_percent_of_their_mean_size": 1.3}}}, {"quantity": "the lasting energy of the relaxed slab and of all that left it, in eV"}]}